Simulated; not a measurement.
{"series": "Adsorption of NHx on Ru(0001), with a full layer of H in fcc hollows", "what_changes": "the number of H", "about": "These values are gathered from the members' own records, and the series may have further members that aren't given here. A pair of members is compared in the methods that have both. The methods disagree on it if two put it in opposite orders, each by more than any stated margin, and it's otherwise too close to tell if one is within that margin. Signs are counted likewise. A percentage is null where the mean size is within the margin. Agreement between methods doesn't show that they're right.", "quantities": [{"quantity": "adsorption energy, in eV", "methods_and_checks": ["Plane-wave PAW DFT, with one adsorbate in a periodic slab's cell. A learned potential proposed the poses, r²SCAN+rVV10 relaxed the best, and the other functionals took its lowest structure, which they relaxed again on metals and left as it was elsewhere, so another form may be lower in them. Each value is for the lowest structure found in which the adsorbate stays whole, counted from the clean slab and the free adsorbate, and is negative for binding. A member that reacted in every start, or in effect in its lowest structure, is missing. Reactions weren't searched for and no barrier was calculated, so a member with no remark on a lower product may be only metastable too. Members can also differ in their cell, as each one's coverage shows, and unlike surfaces in their slab's thickness and in how fully they're ended."], "members": [{"member": "N", "note": "1.0 per nm²; N bonded to the surface's Ru at 1.95 Å; the search also met a lower product of a reaction, at -5.39 eV in r²SCAN+rVV10; its class is unchecked against measurements", "r²SCAN+rVV10": -4.06, "rev-vdW-DF2": -4.45, "vdW-DF2": -4.02, "RPBE": -3.99}, {"member": "NH", "note": "1.0 per nm²; N bonded to the surface's Ru at 2.00 Å; the search also met a lower product of a reaction, at -4.25 eV in r²SCAN+rVV10; its class is unchecked against measurements", "r²SCAN+rVV10": -3.88, "rev-vdW-DF2": -4.07, "vdW-DF2": -3.39, "RPBE": -3.42}, {"member": "NH2", "note": "1.0 per nm²; N bonded to the surface's Ru at 2.09 Å; the search also met a lower product of a reaction, at -2.66 eV in r²SCAN+rVV10; its class is unchecked against measurements", "r²SCAN+rVV10": -2.07, "rev-vdW-DF2": -2.18, "vdW-DF2": -1.7, "RPBE": -1.54}, {"member": "NH3", "note": "1.0 per nm²; N bonded to the surface's Ru at 2.35 Å; its class is unchecked against measurements", "r²SCAN+rVV10": -0.4, "rev-vdW-DF2": -0.33, "vdW-DF2": -0.21, "RPBE": -0.02}], "agreement": {"margin": 0.05, "all methods": {"on_each_member's_sign": {"agree": 3, "disagree": 0, "too_close_to_tell": 1}, "on_each_pair's_order": {"agree": 6, "disagree": 0}}, "rev-vdW-DF2 against r²SCAN+rVV10": {"on_each_member's_sign": {"agree": 4, "disagree": 0}, "on_each_pair's_order": {"agree": 6, "disagree": 0}, "mean_difference": -0.155, "mean_absolute_difference_as_percent_of_the_mean_size": 7.3, "mean_absolute_difference_in_changes_between_members_as_percent_of_their_mean_size": 11.4}, "vdW-DF2 against r²SCAN+rVV10": {"on_each_member's_sign": {"agree": 4, "disagree": 0}, "on_each_pair's_order": {"agree": 6, "disagree": 0}, "mean_difference": 0.272, "mean_absolute_difference_as_percent_of_the_mean_size": 10.5, "mean_absolute_difference_in_changes_between_members_as_percent_of_their_mean_size": 12.0}, "RPBE against r²SCAN+rVV10": {"on_each_member's_sign": {"agree": 3, "disagree": 0, "too_close_to_tell": 1}, "on_each_pair's_order": {"agree": 6, "disagree": 0}, "mean_difference": 0.36, "mean_absolute_difference_as_percent_of_the_mean_size": 13.8, "mean_absolute_difference_in_changes_between_members_as_percent_of_their_mean_size": 11.4}}}]}